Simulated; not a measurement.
{"formula": "Y2Mn3Al", "space_group": "R-3m", "property": "orbital make-up of the electronic states", "method": {"name": "r²SCAN, with Löwdin's projections of the states", "program": "our DFT code", "known_error": "In our tests on 61 crystals, our DFT code and VASP agreed within 0.05 eV on a centre and 1 point on a share nine times in ten, but another choice of orbitals often changes a share by 10 to 60% of itself, and typically moves a centre by 0.1 eV, or by 0.3 for an early metal's d and 0.7 for a metal's p."}, "notes": ["Our DFT code projects the states on free atoms' orbitals, made orthogonal by Löwdin's method, and our own script averages over energy, so counts and shares are approximate.", "A shell's centre is the mean energy of the middle 80% of its filled states, over all its element's atoms, and its marks are the means around their 10% and 90% points. Its count includes its share of the bonds, so a formally empty shell has one too.", "Energies are from the Fermi level, and states are counted down to −12 eV, or −17 for Y 4d and Al 3p. A shell may have gaps between its marks, so its centre is a mean and needn't be a level. Weight in a distant band can pull a mark far out, and the centre too.", "Densities of states are of both spins, and are converged to about 5%, except beside narrow peaks and in dips. Those at the Fermi level are averaged over about 0.1 eV, so beside a steep edge they take in its tail.", "The rest of the states lies in shells that aren't named, such as most elements' outer s, or in no orbital, as between the atoms. Most metals' empty p shells aren't projected on, so their neighbours' counts and shares take in part of that weight.", "The d shell of Y is wide enough to take in part of the neighbours' states, so its weight in the filled states and at the Fermi level can be too high.", "The remaining notes are on the crystal's structure and ground state.", "r²SCAN can give a metal moments that are too large, or that the real one lacks, and can choose the wrong order.", "r²SCAN's large moments on Mn made several metals' volumes over 5% too large in our tests."], "caution": "The crystal's structure or ground state is in some doubt; see the notes after the results.", "structure": {"cell": {"a": 5.552, "c": 13.705}, "sites": [["Y", "6c", 0, 0, 0.3756], ["Mn", "9d", 0.5, 0, 0.5], ["Al", "3a", 0, 0, 0]], "relaxed_in": "r²SCAN", "starting_structure": "a guess, made by putting other elements into a known structure and scaling its cell"}, "values": {"filled_shells": {"Y 4d": {"electrons_per_atom": 2.3, "centre_eV": -1.59, "lower_mark_eV": -4.3, "upper_mark_eV": -0.2}, "Mn 3d": {"electrons_per_atom": 5.5, "centre_eV": -3.28, "lower_mark_eV": -4.0, "upper_mark_eV": -1.3}, "Al 3p": {"electrons_per_atom": 2.8, "centre_eV": -2.39, "lower_mark_eV": -4.6, "upper_mark_eV": -0.6}}, "states_at_the_fermi_level_per_eV_per_atom": 0.77, "mean_states_per_eV_per_atom_in_ranges_from_the_fermi_level": {"−1.5 to 0 eV": 0.78, "−0.3 to 0 eV": 0.87, "0 to 0.3 eV": 0.72, "0 to 1.5 eV": 1.02}, "shares_at_the_fermi_level_percent": {"Y 4d": 37, "Mn 3d": 35, "Al 3p": 8, "the rest": 19}, "states_at_the_fermi_level_per_eV_per_atom_of_its_element": {"Y 4d": 0.87, "Mn 3d": 0.55, "Al 3p": 0.36}}, "ground_state": {"method": "r²SCAN", "program": "our DFT code", "energy_above_hull_meV_per_atom": 5, "magnetic_order": "antiferromagnetic"}, "notes_on_the_results": {"notes": ["Within 1.5 eV of the Fermi level the density of states, per eV and atom and averaged over about 0.1 eV, is highest (1.49) at +0.85 eV. Within 1.5 eV of the Fermi level it is lowest (0.39) at the lower end of that range.", "The remaining notes are on the crystal's structure and ground state.", "A non-collinear magnetic order, of which none was calculated, is likely to be lower.", "In its magnetic order, a distortion strains the crystal by up to 0.9% and shifts atoms by up to 0.09 Å, which is averaged out in the structure that is given."]}, "run_times": {"this_property": ["Our DFT code, r²SCAN single point with density of states (12 atoms, 8×8×8 k-mesh, 14×14×14 k-mesh for the density of states, spin-polarised): 13 min on 16 vCPUs (AMD EPYC)."]}}